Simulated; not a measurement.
{"series": "Thermal ALD on Ir(211) from Ir(CH2CHCH2)3", "what_changes": "the co-reactant", "about": "These values are gathered from the members' own records, and the series may have further members that aren't given here. A pair of members is compared in the methods that have both. The methods disagree on it if two put it in opposite orders, each by more than any stated margin, and it's otherwise too close to tell if one is within that margin. Signs are counted likewise. A percentage is null where the mean size is within the margin. Agreement between methods doesn't show that they're right.", "quantities": [{"quantity": "the lowest temperature at which the film grows, limited or not, in K", "methods_and_checks": ["Our own mean-field simulations of thermal ALD on one face of the film, every 25 °C from 50 to 650 °C, with rate constants from plane-wave DFT: rev-vdW-DF2's structures and vibrations, and each functional's single points. Doses are 10 Pa of the precursor for 2 s and 100 Pa of each co-reactant for 10 s. optB88-vdW is close kin to rev-vdW-DF2, and RPBE has no dispersion, which can give a molecule a false barrier to landing. The model has only the film's own surface and buries free carbon only where a quantity says so, so it can miss the decomposition that ends a real window. It assumes that by-products never return, so that an uphill cycle can run, that a dose of Si or B limits itself, and that just one layer of a compound film can react in a cycle, and mixes freely. It also assumes that H and a co-reactant's own species don't crowd the precursor's, though in DFT's layers they do. Many windows rest on that, so a note gives rev-vdW-DF2's value with shared crowding where it differs. Each cycle has its own list of steps, whose choice can change a carbon-bearing precursor's growth hundreds of times, and decide whether there is any. A full layer can jam, since a step's products need their whole size in it, which can give a false lack of growth. Growth can be very sensitive to those sizes: making one residue 7% smaller cut one cycle's a hundredfold, and giving fragments that differ only in H their own sizes, in place of one, moved some onsets by over 200 K, in several functionals alike. Growth counts as the film's where it's near its composition, the precursor doesn't go on depositing with its residues, and no one foreign solid stays favoured, with over one atom a nm² of its foreign elements on the face, through all the doses (in unlimited growth, the precursor's) of the last cycle, or of most of the last ones where they swing. One usually is after some dose, so a real film may be impure. Growth doesn't count as self-limited where a longer dose of the precursor, or of a co-reactant with Al or Zn, was found to raise the deposit steeply, to several layers. All four functionals put every checked deposition from a halide, a carbonyl or RuO4 too far uphill, by about half of its enthalpy's mean size, so a lack of growth, or etching, may be false even where they agree. This model missed our pass mark against published processes (70% of each outcome right, and temperatures within 50 K, better than guessing their median and 75% in order). So did an earlier version, whose cases guided its changes. It ran at its own doses, on flat faces, and is fitted to no case, but wasn't built blind to any. Growth counted, self-limited or not, at any temperature that the paper tried, unless one foreign solid stayed favoured. The figures are rev-vdW-DF2's. Its new cases are too few for a pass. Of 6 processes that grew the metal, it grew it in 3, but all of those are just old cases with one more dose. In 6 that grew an oxide or a nitride, it grew no metal, but nothing else either. For 7 precursors, its temperatures of decomposition were a mean 219 K from the published ones (42% of the absolute temperature; +162 K with its sign), or 120 K (23%; +40 K) if their carbon can become graphite, against 85 K for guessing their median. Many of the published ones are only upper bounds, and one is disputed. On the old cases, which are no test of the changes, it grew the metal in 19 of the 24 that did (RPBE in 4, and rev-vdW-DF2 in 2 if every adsorbate crowds every other), and wrongly in 3 of the 11 that didn't. It was off by 78 K (16%; +58 K) in 18 lowest reported temperatures of growth, against 47 K for guessing, and by 267 K (50%; +255 K) in 8 of decomposition, or 126 K (24%; +37 K) with graphite, against 86 K. Temperatures outside 50 to 650 °C count as those ends, and without graphite 9 of the 15 precursors didn't decompose below 650 °C. Most of the processes that grew the metal burn the ligands of Ru, Rh or Ir, and none confirms the model's growth from a chloride, or of a silicide or an aluminide. The model also missed our pass mark on published processes for Co, Cu, Ni, Pt, W and four nitrides, with no silicide or aluminide among them. They were listed beforehand, but the model was then changed after runs on closely related cycles, and a few weren't calculated. In rev-vdW-DF2 it grew the metal in 13 of 15 that did (7 if every adsorbate crowds every other, and 4 in RPBE), though two of those were only a Cu precursor's own decomposition. The count stayed at 13 until more of nitrogen's steps were added, which made it 14, but that came after these results had been seen, so the gain is no test. It grew the metal in just 2 of 12 more that had been set aside as poorer tests. It grew a conducting nitride in 2 of 10 that did, and only from 450 °C. Of 28 that gave an oxide, another nitride or nothing, it wrongly grew the conductor in 11 (4 with that crowding), and nothing in 14. With O₂ or O₃ as the only co-reactant, all 12 processes of Co, Cu, Ni and W really gave oxides, but it gave the metal in 7. It was off by a mean 122 K (23% of the absolute temperature; +89 K with its sign) in 11 lowest reported temperatures of growth, most of all on the nitrides, against 79 K for guessing their median. In 11 temperatures of decomposition, many only bounds and none on Cu or Ni, it was off by 264 K (51%; +264 K), or 135 K (26%; +84 K) with graphite, against 66 K. Those figures count as 650 °C the 2 that didn't grow below that, and the 7 that didn't decompose (1 with graphite)."], "members": [{"member": "CH3OH", "note": "None up to 923 K in rev-vdW-DF2, r²SCAN+rVV10, optB88-vdW and RPBE. The cycles already deposit from 323 K in rev-vdW-DF2 (solid C), 323 K in r²SCAN+rVV10 (solid C), 323 K in optB88-vdW (solid C) and 523 K in RPBE (solid C), and only the favouring of that solid keeps this from counting. How much of it would form wasn't calculated. In the model all sites are alike, and each fragment and top has the best place that was found, so on this face every site can act as the step's edge, and the terraces have no paths of their own. As the precursor lands, a ligand already lets go of much of its hold on the metal, so its binding includes that, and its first barriers aren't those of the whole molecule. Whether a search finds such a form is partly chance, and can make similar precursors' binding differ by over 2 eV. The precursor's carbon has no sink in the model's main runs, so any that stays shuts the face, and limits the growth by assumption. A lack of deposition by the precursor alone, or a window's upper end, is therefore no sign that it's stable. In the other limit, if its carbon can also become graphite with no barrier, which may be too easy, the precursor alone first goes on depositing at 50 °C in rev-vdW-DF2. Only bare C atoms and chains become graphite, so any other fragments can jam the face, and delay that by over 100 K. Growth counts as self-limited at 100 and 275 to 300 °C in optB88-vdW, though it's unlimited at a lower temperature. Only thresholds tell the two apart, so it may still rise in step with the dose. "}, {"member": "H2", "note": "Perhaps lower in RPBE. With shared crowding, none. The cycles already deposit from 323 K in rev-vdW-DF2 (solid C), 323 K in r²SCAN+rVV10 (solid C) and 323 K in optB88-vdW (solid C), and only the favouring of that solid keeps this from counting. How much of it would form wasn't calculated. At 300 °C rev-vdW-DF2 favours solid C after Ir(CH2CHCH2)3, by 1.25 eV an atom. The model keeps such atoms on top, for another dose to remove, so a real film may be less pure, or that solid. In the model all sites are alike, and each fragment and top has the best place that was found, so on this face every site can act as the step's edge, and the terraces have no paths of their own. As the precursor lands, a ligand already lets go of much of its hold on the metal, so its binding includes that, and its first barriers aren't those of the whole molecule. Whether a search finds such a form is partly chance, and can make similar precursors' binding differ by over 2 eV. The precursor's carbon has no sink in the model's main runs, so any that stays shuts the face, and limits the growth by assumption. A lack of deposition by the precursor alone, or a window's upper end, is therefore no sign that it's stable. In the other limit, if its carbon can also become graphite with no barrier, which may be too easy, the precursor alone first goes on depositing at 50 °C in rev-vdW-DF2. Only bare C atoms and chains become graphite, so any other fragments can jam the face, and delay that by over 100 K. Growth counts as self-limited at 300 °C in rev-vdW-DF2; 350 °C in r²SCAN+rVV10; 300 °C in optB88-vdW, though it's unlimited at a lower temperature. Only thresholds tell the two apart, so it may still rise in step with the dose.", "rev-vdW-DF2": 573.0, "r²SCAN+rVV10": 623.0, "optB88-vdW": 373.0, "RPBE": 323.0}, {"member": "H2O", "note": "None up to 923 K in RPBE. With shared crowding, none. The cycles already deposit from 523 K in rev-vdW-DF2 (solid C), 323 K in r²SCAN+rVV10 (solid C), 323 K in optB88-vdW (solid C) and 523 K in RPBE (solid C), and only the favouring of that solid keeps this from counting. How much of it would form wasn't calculated. At 300 °C rev-vdW-DF2 favours solid C after Ir(CH2CHCH2)3, by 1.23 eV an atom. The model keeps such atoms on top, for another dose to remove, so a real film may be less pure, or that solid. In the model all sites are alike, and each fragment and top has the best place that was found, so on this face every site can act as the step's edge, and the terraces have no paths of their own. As the precursor lands, a ligand already lets go of much of its hold on the metal, so its binding includes that, and its first barriers aren't those of the whole molecule. Whether a search finds such a form is partly chance, and can make similar precursors' binding differ by over 2 eV. The precursor's carbon has no sink in the model's main runs, so any that stays shuts the face, and limits the growth by assumption. A lack of deposition by the precursor alone, or a window's upper end, is therefore no sign that it's stable. In the other limit, if its carbon can also become graphite with no barrier, which may be too easy, the precursor alone first goes on depositing at 50 °C in rev-vdW-DF2. Only bare C atoms and chains become graphite, so any other fragments can jam the face, and delay that by over 100 K. Growth counts as self-limited at 275 to 300 °C in rev-vdW-DF2; 350 °C in r²SCAN+rVV10; 275 to 300 °C in optB88-vdW, though it's unlimited at a lower temperature. Only thresholds tell the two apart, so it may still rise in step with the dose. ", "rev-vdW-DF2": 573.0, "r²SCAN+rVV10": 623.0, "optB88-vdW": 573.0}, {"member": "HCOOH", "note": "None up to 923 K in rev-vdW-DF2, r²SCAN+rVV10, optB88-vdW and RPBE. The cycles already deposit from 323 K in rev-vdW-DF2 (solid C), 323 K in r²SCAN+rVV10 (solid C), 323 K in optB88-vdW (solid C) and 523 K in RPBE (solid C), and only the favouring of that solid keeps this from counting. How much of it would form wasn't calculated. In the model all sites are alike, and each fragment and top has the best place that was found, so on this face every site can act as the step's edge, and the terraces have no paths of their own. As the precursor lands, a ligand already lets go of much of its hold on the metal, so its binding includes that, and its first barriers aren't those of the whole molecule. Whether a search finds such a form is partly chance, and can make similar precursors' binding differ by over 2 eV. The precursor's carbon has no sink in the model's main runs, so any that stays shuts the face, and limits the growth by assumption. A lack of deposition by the precursor alone, or a window's upper end, is therefore no sign that it's stable. In the other limit, if its carbon can also become graphite with no barrier, which may be too easy, the precursor alone first goes on depositing at 50 °C in rev-vdW-DF2. Only bare C atoms and chains become graphite, so any other fragments can jam the face, and delay that by over 100 K. Growth counts as self-limited at 275 °C in r²SCAN+rVV10; 100 and 275 °C in optB88-vdW, though it's unlimited at a lower temperature. Only thresholds tell the two apart, so it may still rise in step with the dose. "}, {"member": "N2H4", "note": "None up to 923 K in rev-vdW-DF2, r²SCAN+rVV10 and optB88-vdW. The cycles already deposit from 323 K in rev-vdW-DF2 (solid C), 323 K in r²SCAN+rVV10 (solid C), 323 K in optB88-vdW (solid C) and 348 K in RPBE (solid C), and only the favouring of that solid keeps this from counting. How much of it would form wasn't calculated. In the model all sites are alike, and each fragment and top has the best place that was found, so on this face every site can act as the step's edge, and the terraces have no paths of their own. As the precursor lands, a ligand already lets go of much of its hold on the metal, so its binding includes that, and its first barriers aren't those of the whole molecule. Whether a search finds such a form is partly chance, and can make similar precursors' binding differ by over 2 eV. The precursor's carbon has no sink in the model's main runs, so any that stays shuts the face, and limits the growth by assumption. A lack of deposition by the precursor alone, or a window's upper end, is therefore no sign that it's stable. In the other limit, if its carbon can also become graphite with no barrier, which may be too easy, the precursor alone first goes on depositing at 50 °C in rev-vdW-DF2. Only bare C atoms and chains become graphite, so any other fragments can jam the face, and delay that by over 100 K. Growth counts as self-limited at 200 to 275 °C in rev-vdW-DF2; 325 to 350 °C in r²SCAN+rVV10; 100 to 125 and 175 to 250 °C in optB88-vdW, though it's unlimited at a lower temperature. Only thresholds tell the two apart, so it may still rise in step with the dose. ", "RPBE": 548.0}, {"member": "NH3", "note": "None up to 923 K in RPBE. With shared crowding, none. The cycles already deposit from 323 K in rev-vdW-DF2 (solid C), 323 K in r²SCAN+rVV10 (solid C), 323 K in optB88-vdW (solid C) and 523 K in RPBE (solid C), and only the favouring of that solid keeps this from counting. How much of it would form wasn't calculated. At 300 °C rev-vdW-DF2 favours solid C after Ir(CH2CHCH2)3, by 1.25 eV an atom. The model keeps such atoms on top, for another dose to remove, so a real film may be less pure, or that solid. In the model all sites are alike, and each fragment and top has the best place that was found, so on this face every site can act as the step's edge, and the terraces have no paths of their own. As the precursor lands, a ligand already lets go of much of its hold on the metal, so its binding includes that, and its first barriers aren't those of the whole molecule. Whether a search finds such a form is partly chance, and can make similar precursors' binding differ by over 2 eV. The precursor's carbon has no sink in the model's main runs, so any that stays shuts the face, and limits the growth by assumption. A lack of deposition by the precursor alone, or a window's upper end, is therefore no sign that it's stable. In the other limit, if its carbon can also become graphite with no barrier, which may be too easy, the precursor alone first goes on depositing at 50 °C in rev-vdW-DF2. Only bare C atoms and chains become graphite, so any other fragments can jam the face, and delay that by over 100 K. Growth counts as self-limited at 250 to 300 °C in rev-vdW-DF2; 350 °C in r²SCAN+rVV10; 100 and 250 to 300 °C in optB88-vdW, though it's unlimited at a lower temperature. Only thresholds tell the two apart, so it may still rise in step with the dose. ", "rev-vdW-DF2": 573.0, "r²SCAN+rVV10": 623.0, "optB88-vdW": 573.0}, {"member": "O2", "note": "None up to 923 K in RPBE. With shared crowding, none. The cycles already deposit from 348 K in rev-vdW-DF2 (solid C), 323 K in r²SCAN+rVV10 (solid C) and 348 K in optB88-vdW (solid C), and only the favouring of that solid keeps this from counting. How much of it would form wasn't calculated. At 300 °C rev-vdW-DF2 favours solid C after Ir(CH2CHCH2)3, by 1.21 eV an atom; and IrO2 after O2, by 0.42 eV an atom. The model keeps such atoms on top, for another dose to remove, so a real film may be less pure, or that solid. In the model all sites are alike, and each fragment and top has the best place that was found, so on this face every site can act as the step's edge, and the terraces have no paths of their own. As the precursor lands, a ligand already lets go of much of its hold on the metal, so its binding includes that, and its first barriers aren't those of the whole molecule. Whether a search finds such a form is partly chance, and can make similar precursors' binding differ by over 2 eV. The precursor's carbon has no sink in the model's main runs, so any that stays shuts the face, and limits the growth by assumption. A lack of deposition by the precursor alone, or a window's upper end, is therefore no sign that it's stable. In the other limit, if its carbon can also become graphite with no barrier, which may be too easy, the precursor alone first goes on depositing at 50 °C in rev-vdW-DF2. Only bare C atoms and chains become graphite, so any other fragments can jam the face, and delay that by over 100 K. IrO2 or IrO3 leaves as fast as its vapour pressure in the model allows at 325 to 650 °C in rev-vdW-DF2; 500 to 650 °C in r²SCAN+rVV10; 325 to 650 °C in optB88-vdW. That rate is an upper bound, and the pressure can be several powers of ten off, so any etching, onset or end of growth there is unsure. Growth counts as self-limited at 225 to 300 °C in rev-vdW-DF2; 250 and 325 °C in r²SCAN+rVV10; 250 and 300 °C in optB88-vdW, though it's unlimited at a lower temperature. Only thresholds tell the two apart, so it may still rise in step with the dose. At 250 °C in rev-vdW-DF2; 250 °C in r²SCAN+rVV10; 250 °C in optB88-vdW the cycles don't settle, but swing, and their mean is given. Such swings need the model's uniform layer, and may not be real. Up to 400 °C the film is etched as IrO3 in only some functionals (100 to 400 °C in RPBE), so that may be their error. At 100 °C that gas's vapour pressure is about 1e-16 Pa in rev-vdW-DF2, 1e-25 Pa in r²SCAN+rVV10, 1e-17 Pa in optB88-vdW and 1e3 Pa in RPBE. In rev-vdW-DF2 at 125 to 475 °C the cycles leave over 1.5 units of adsorbed oxide on each nm². It's crowded by its footprint, a rough rule on which the growth can depend strongly.", "rev-vdW-DF2": 548.0, "r²SCAN+rVV10": 598.0, "optB88-vdW": 573.0}, {"member": "O2 and then H2", "note": "Perhaps lower in r²SCAN+rVV10 and RPBE. With shared crowding, none. The cycles already deposit from 323 K in rev-vdW-DF2 (solid C) and 323 K in optB88-vdW (solid C), and only the favouring of that solid keeps this from counting. How much of it would form wasn't calculated. At 300 °C rev-vdW-DF2 favours solid C after Ir(CH2CHCH2)3, by 1.25 eV an atom; and IrO2 after O2, by 0.42 eV an atom. The model keeps such atoms on top, for another dose to remove, so a real film may be less pure, or that solid. In the model all sites are alike, and each fragment and top has the best place that was found, so on this face every site can act as the step's edge, and the terraces have no paths of their own. As the precursor lands, a ligand already lets go of much of its hold on the metal, so its binding includes that, and its first barriers aren't those of the whole molecule. Whether a search finds such a form is partly chance, and can make similar precursors' binding differ by over 2 eV. The precursor's carbon has no sink in the model's main runs, so any that stays shuts the face, and limits the growth by assumption. A lack of deposition by the precursor alone, or a window's upper end, is therefore no sign that it's stable. In the other limit, if its carbon can also become graphite with no barrier, which may be too easy, the precursor alone first goes on depositing at 50 °C in rev-vdW-DF2. Only bare C atoms and chains become graphite, so any other fragments can jam the face, and delay that by over 100 K. IrO2 or IrO3 leaves as fast as its vapour pressure in the model allows at 325 to 650 °C in rev-vdW-DF2; 500 to 650 °C in r²SCAN+rVV10; 325 to 650 °C in optB88-vdW. That rate is an upper bound, and the pressure can be several powers of ten off, so any etching, onset or end of growth there is unsure. Growth counts as self-limited at 300 °C in rev-vdW-DF2; 350 °C in r²SCAN+rVV10; 300 °C in optB88-vdW, though it's unlimited at a lower temperature. Only thresholds tell the two apart, so it may still rise in step with the dose. Up to 400 °C the film is etched as IrO3 in only some functionals (150 to 400 °C in RPBE), so that may be their error. At 150 °C that gas's vapour pressure is about 1e-13 Pa in rev-vdW-DF2, 1e-20 Pa in r²SCAN+rVV10, 1e-14 Pa in optB88-vdW and 1e4 Pa in RPBE.", "rev-vdW-DF2": 573.0, "r²SCAN+rVV10": 323.0, "optB88-vdW": 348.0, "RPBE": 323.0}, {"member": "O3", "note": "None up to 923 K in RPBE. With shared crowding, none. The cycles already deposit from 498 K in rev-vdW-DF2 (solid IrO2), and only the favouring of that solid keeps this from counting. How much of it would form wasn't calculated. At 275 °C rev-vdW-DF2 favours solid C after Ir(CH2CHCH2)3, by 1.13 eV an atom; and IrO2 after O3, by 1.11 eV an atom. The model keeps such atoms on top, for another dose to remove, so a real film may be less pure, or that solid. In the model all sites are alike, and each fragment and top has the best place that was found, so on this face every site can act as the step's edge, and the terraces have no paths of their own. As the precursor lands, a ligand already lets go of much of its hold on the metal, so its binding includes that, and its first barriers aren't those of the whole molecule. Whether a search finds such a form is partly chance, and can make similar precursors' binding differ by over 2 eV. The precursor's carbon has no sink in the model's main runs, so any that stays shuts the face, and limits the growth by assumption. A lack of deposition by the precursor alone, or a window's upper end, is therefore no sign that it's stable. In the other limit, if its carbon can also become graphite with no barrier, which may be too easy, the precursor alone first goes on depositing at 50 °C in rev-vdW-DF2. Only bare C atoms and chains become graphite, so any other fragments can jam the face, and delay that by over 100 K. IrO2 or IrO3 leaves as fast as its vapour pressure in the model allows at 325 and 400 to 650 °C in rev-vdW-DF2; 500 to 650 °C in r²SCAN+rVV10; 325 to 650 °C in optB88-vdW; 75 °C in RPBE. That rate is an upper bound, and the pressure can be several powers of ten off, so any etching, onset or end of growth there is unsure. Growth counts as self-limited at 325 °C in r²SCAN+rVV10; 300 °C in optB88-vdW, though it's unlimited at a lower temperature. Only thresholds tell the two apart, so it may still rise in step with the dose. At 250 °C in rev-vdW-DF2; 250 to 275 °C in r²SCAN+rVV10; 250 °C in optB88-vdW the cycles don't settle, but swing, and their mean is given. Such swings need the model's uniform layer, and may not be real. Up to 400 °C the film is etched as IrO3 in only some functionals (50 to 400 °C in RPBE), so that may be their error. At 50 °C that gas's vapour pressure is about 1e-21 Pa in rev-vdW-DF2, 1e-30 Pa in r²SCAN+rVV10, 1e-22 Pa in optB88-vdW and 1e2 Pa in RPBE. In rev-vdW-DF2 at 50 to 100 and 175 to 475 °C the cycles leave over 1.5 units of adsorbed oxide on each nm². It's crowded by its footprint, a rough rule on which the growth can depend strongly. Near or below the simulated amounts of O*, DFT's layers rebuild the face or react, so their saturation is unsure, and a real face may go on reacting.", "rev-vdW-DF2": 523.0, "r²SCAN+rVV10": 523.0, "optB88-vdW": 523.0}, {"member": "O3 and then H2", "note": "None up to 923 K in RPBE. With shared crowding, none. The cycles already deposit from 323 K in rev-vdW-DF2 (solid C), 323 K in r²SCAN+rVV10 (solid C) and 323 K in optB88-vdW (solid C), and only the favouring of that solid keeps this from counting. How much of it would form wasn't calculated. At 300 °C rev-vdW-DF2 favours solid C after Ir(CH2CHCH2)3, by 1.25 eV an atom; and IrO2 after O3, by 1.06 eV an atom. The model keeps such atoms on top, for another dose to remove, so a real film may be less pure, or that solid. In the model all sites are alike, and each fragment and top has the best place that was found, so on this face every site can act as the step's edge, and the terraces have no paths of their own. As the precursor lands, a ligand already lets go of much of its hold on the metal, so its binding includes that, and its first barriers aren't those of the whole molecule. Whether a search finds such a form is partly chance, and can make similar precursors' binding differ by over 2 eV. The precursor's carbon has no sink in the model's main runs, so any that stays shuts the face, and limits the growth by assumption. A lack of deposition by the precursor alone, or a window's upper end, is therefore no sign that it's stable. In the other limit, if its carbon can also become graphite with no barrier, which may be too easy, the precursor alone first goes on depositing at 50 °C in rev-vdW-DF2. Only bare C atoms and chains become graphite, so any other fragments can jam the face, and delay that by over 100 K. IrO2 or IrO3 leaves as fast as its vapour pressure in the model allows at 325 and 400 to 650 °C in rev-vdW-DF2; 500 to 650 °C in r²SCAN+rVV10; 325 to 650 °C in optB88-vdW; 75 °C in RPBE. That rate is an upper bound, and the pressure can be several powers of ten off, so any etching, onset or end of growth there is unsure. Growth counts as self-limited at 300 °C in rev-vdW-DF2; 350 °C in r²SCAN+rVV10; 300 °C in optB88-vdW, though it's unlimited at a lower temperature. Only thresholds tell the two apart, so it may still rise in step with the dose. Up to 400 °C the film is etched as IrO3 in only some functionals (50 to 400 °C in RPBE), so that may be their error. At 50 °C that gas's vapour pressure is about 1e-21 Pa in rev-vdW-DF2, 1e-30 Pa in r²SCAN+rVV10, 1e-22 Pa in optB88-vdW and 1e2 Pa in RPBE.", "rev-vdW-DF2": 573.0, "r²SCAN+rVV10": 623.0, "optB88-vdW": 373.0}], "agreement": {"all methods but RPBE": {"on_each_member's_sign": {"agree": 7, "disagree": 0}, "on_each_pair's_order": {"agree": 2, "disagree": 3, "too_close_to_tell": 16}}, "all methods": {"on_each_member's_sign": {"agree": 7, "disagree": 0}, "on_each_pair's_order": {"agree": 2, "disagree": 3, "too_close_to_tell": 16}}, "r²SCAN+rVV10 against rev-vdW-DF2": {"on_each_member's_sign": {"agree": 7, "disagree": 0}, "on_each_pair's_order": {"agree": 4, "disagree": 1, "too_close_to_tell": 16}, "mean_difference": 0.0, "mean_absolute_difference_as_percent_of_the_mean_size": 12.7, "mean_absolute_difference_in_changes_between_members_as_percent_of_their_mean_size": null}, "optB88-vdW against rev-vdW-DF2": {"on_each_member's_sign": {"agree": 7, "disagree": 0}, "on_each_pair's_order": {"agree": 2, "disagree": 3, "too_close_to_tell": 16}, "mean_difference": -85.7, "mean_absolute_difference_as_percent_of_the_mean_size": 16.5, "mean_absolute_difference_in_changes_between_members_as_percent_of_their_mean_size": null}, "RPBE against rev-vdW-DF2": {"on_each_member's_sign": {"agree": 2, "disagree": 0}, "on_each_pair's_order": {"agree": 0, "disagree": 0, "too_close_to_tell": 1}, "mean_difference": -250.0, "mean_absolute_difference_as_percent_of_the_mean_size": 43.6, "mean_absolute_difference_in_changes_between_members_as_percent_of_their_mean_size": null}}}, {"quantity": "the width of the film's window of self-limited growth up to 400 °C, in K (25 for each temperature in it)", "methods_and_checks": ["Our own mean-field simulations of thermal ALD on one face of the film, every 25 °C from 50 to 650 °C, with rate constants from plane-wave DFT: rev-vdW-DF2's structures and vibrations, and each functional's single points. Doses are 10 Pa of the precursor for 2 s and 100 Pa of each co-reactant for 10 s. optB88-vdW is close kin to rev-vdW-DF2, and RPBE has no dispersion, which can give a molecule a false barrier to landing. The model has only the film's own surface and buries free carbon only where a quantity says so, so it can miss the decomposition that ends a real window. It assumes that by-products never return, so that an uphill cycle can run, that a dose of Si or B limits itself, and that just one layer of a compound film can react in a cycle, and mixes freely. It also assumes that H and a co-reactant's own species don't crowd the precursor's, though in DFT's layers they do. Many windows rest on that, so a note gives rev-vdW-DF2's value with shared crowding where it differs. Each cycle has its own list of steps, whose choice can change a carbon-bearing precursor's growth hundreds of times, and decide whether there is any. A full layer can jam, since a step's products need their whole size in it, which can give a false lack of growth. Growth can be very sensitive to those sizes: making one residue 7% smaller cut one cycle's a hundredfold, and giving fragments that differ only in H their own sizes, in place of one, moved some onsets by over 200 K, in several functionals alike. Growth counts as the film's where it's near its composition, the precursor doesn't go on depositing with its residues, and no one foreign solid stays favoured, with over one atom a nm² of its foreign elements on the face, through all the doses (in unlimited growth, the precursor's) of the last cycle, or of most of the last ones where they swing. One usually is after some dose, so a real film may be impure. Growth doesn't count as self-limited where a longer dose of the precursor, or of a co-reactant with Al or Zn, was found to raise the deposit steeply, to several layers. All four functionals put every checked deposition from a halide, a carbonyl or RuO4 too far uphill, by about half of its enthalpy's mean size, so a lack of growth, or etching, may be false even where they agree. This model missed our pass mark against published processes (70% of each outcome right, and temperatures within 50 K, better than guessing their median and 75% in order). So did an earlier version, whose cases guided its changes. It ran at its own doses, on flat faces, and is fitted to no case, but wasn't built blind to any. Growth counted, self-limited or not, at any temperature that the paper tried, unless one foreign solid stayed favoured. The figures are rev-vdW-DF2's. Its new cases are too few for a pass. Of 6 processes that grew the metal, it grew it in 3, but all of those are just old cases with one more dose. In 6 that grew an oxide or a nitride, it grew no metal, but nothing else either. For 7 precursors, its temperatures of decomposition were a mean 219 K from the published ones (42% of the absolute temperature; +162 K with its sign), or 120 K (23%; +40 K) if their carbon can become graphite, against 85 K for guessing their median. Many of the published ones are only upper bounds, and one is disputed. On the old cases, which are no test of the changes, it grew the metal in 19 of the 24 that did (RPBE in 4, and rev-vdW-DF2 in 2 if every adsorbate crowds every other), and wrongly in 3 of the 11 that didn't. It was off by 78 K (16%; +58 K) in 18 lowest reported temperatures of growth, against 47 K for guessing, and by 267 K (50%; +255 K) in 8 of decomposition, or 126 K (24%; +37 K) with graphite, against 86 K. Temperatures outside 50 to 650 °C count as those ends, and without graphite 9 of the 15 precursors didn't decompose below 650 °C. Most of the processes that grew the metal burn the ligands of Ru, Rh or Ir, and none confirms the model's growth from a chloride, or of a silicide or an aluminide. The model also missed our pass mark on published processes for Co, Cu, Ni, Pt, W and four nitrides, with no silicide or aluminide among them. They were listed beforehand, but the model was then changed after runs on closely related cycles, and a few weren't calculated. In rev-vdW-DF2 it grew the metal in 13 of 15 that did (7 if every adsorbate crowds every other, and 4 in RPBE), though two of those were only a Cu precursor's own decomposition. The count stayed at 13 until more of nitrogen's steps were added, which made it 14, but that came after these results had been seen, so the gain is no test. It grew the metal in just 2 of 12 more that had been set aside as poorer tests. It grew a conducting nitride in 2 of 10 that did, and only from 450 °C. Of 28 that gave an oxide, another nitride or nothing, it wrongly grew the conductor in 11 (4 with that crowding), and nothing in 14. With O₂ or O₃ as the only co-reactant, all 12 processes of Co, Cu, Ni and W really gave oxides, but it gave the metal in 7. It was off by a mean 122 K (23% of the absolute temperature; +89 K with its sign) in 11 lowest reported temperatures of growth, most of all on the nitrides, against 79 K for guessing their median. In 11 temperatures of decomposition, many only bounds and none on Cu or Ni, it was off by 264 K (51%; +264 K), or 135 K (26%; +84 K) with graphite, against 66 K. Those figures count as 650 °C the 2 that didn't grow below that, and the 7 that didn't decompose (1 with graphite)."], "members": [{"member": "CH3OH", "note": "In the model all sites are alike, and each fragment and top has the best place that was found, so on this face every site can act as the step's edge, and the terraces have no paths of their own. As the precursor lands, a ligand already lets go of much of its hold on the metal, so its binding includes that, and its first barriers aren't those of the whole molecule. Whether a search finds such a form is partly chance, and can make similar precursors' binding differ by over 2 eV. The precursor's carbon has no sink in the model's main runs, so any that stays shuts the face, and limits the growth by assumption. A lack of deposition by the precursor alone, or a window's upper end, is therefore no sign that it's stable. In the other limit, if its carbon can also become graphite with no barrier, which may be too easy, the precursor alone first goes on depositing at 50 °C in rev-vdW-DF2. Only bare C atoms and chains become graphite, so any other fragments can jam the face, and delay that by over 100 K. Growth counts as self-limited at 100 and 275 to 300 °C in optB88-vdW, though it's unlimited at a lower temperature. Only thresholds tell the two apart, so it may still rise in step with the dose. ", "rev-vdW-DF2": 0.0, "r²SCAN+rVV10": 0.0, "optB88-vdW": 0.0, "RPBE": 0.0}, {"member": "H2", "note": "With shared crowding, 0 K. The precursor's own deposition leaves 0 K of rev-vdW-DF2's window if its carbon can also become graphite with no barrier. At 300 °C rev-vdW-DF2 favours solid C after Ir(CH2CHCH2)3, by 1.25 eV an atom. The model keeps such atoms on top, for another dose to remove, so a real film may be less pure, or that solid. In the model all sites are alike, and each fragment and top has the best place that was found, so on this face every site can act as the step's edge, and the terraces have no paths of their own. As the precursor lands, a ligand already lets go of much of its hold on the metal, so its binding includes that, and its first barriers aren't those of the whole molecule. Whether a search finds such a form is partly chance, and can make similar precursors' binding differ by over 2 eV. The precursor's carbon has no sink in the model's main runs, so any that stays shuts the face, and limits the growth by assumption. A lack of deposition by the precursor alone, or a window's upper end, is therefore no sign that it's stable. In the other limit, if its carbon can also become graphite with no barrier, which may be too easy, the precursor alone first goes on depositing at 50 °C in rev-vdW-DF2. Only bare C atoms and chains become graphite, so any other fragments can jam the face, and delay that by over 100 K. Growth counts as self-limited at 300 °C in rev-vdW-DF2; 350 °C in r²SCAN+rVV10; 300 °C in optB88-vdW, though it's unlimited at a lower temperature. Only thresholds tell the two apart, so it may still rise in step with the dose.", "RPBE": 150.0}, {"member": "H2O", "note": "With shared crowding, 0 K. The precursor's own deposition leaves 0 K of rev-vdW-DF2's window if its carbon can also become graphite with no barrier. At 300 °C rev-vdW-DF2 favours solid C after Ir(CH2CHCH2)3, by 1.23 eV an atom. The model keeps such atoms on top, for another dose to remove, so a real film may be less pure, or that solid. In the model all sites are alike, and each fragment and top has the best place that was found, so on this face every site can act as the step's edge, and the terraces have no paths of their own. As the precursor lands, a ligand already lets go of much of its hold on the metal, so its binding includes that, and its first barriers aren't those of the whole molecule. Whether a search finds such a form is partly chance, and can make similar precursors' binding differ by over 2 eV. The precursor's carbon has no sink in the model's main runs, so any that stays shuts the face, and limits the growth by assumption. A lack of deposition by the precursor alone, or a window's upper end, is therefore no sign that it's stable. In the other limit, if its carbon can also become graphite with no barrier, which may be too easy, the precursor alone first goes on depositing at 50 °C in rev-vdW-DF2. Only bare C atoms and chains become graphite, so any other fragments can jam the face, and delay that by over 100 K. Growth counts as self-limited at 275 to 300 °C in rev-vdW-DF2; 350 °C in r²SCAN+rVV10; 275 to 300 °C in optB88-vdW, though it's unlimited at a lower temperature. Only thresholds tell the two apart, so it may still rise in step with the dose. ", "RPBE": 0.0}, {"member": "HCOOH", "note": "In the model all sites are alike, and each fragment and top has the best place that was found, so on this face every site can act as the step's edge, and the terraces have no paths of their own. As the precursor lands, a ligand already lets go of much of its hold on the metal, so its binding includes that, and its first barriers aren't those of the whole molecule. Whether a search finds such a form is partly chance, and can make similar precursors' binding differ by over 2 eV. The precursor's carbon has no sink in the model's main runs, so any that stays shuts the face, and limits the growth by assumption. A lack of deposition by the precursor alone, or a window's upper end, is therefore no sign that it's stable. In the other limit, if its carbon can also become graphite with no barrier, which may be too easy, the precursor alone first goes on depositing at 50 °C in rev-vdW-DF2. Only bare C atoms and chains become graphite, so any other fragments can jam the face, and delay that by over 100 K. Growth counts as self-limited at 275 °C in r²SCAN+rVV10; 100 and 275 °C in optB88-vdW, though it's unlimited at a lower temperature. Only thresholds tell the two apart, so it may still rise in step with the dose. ", "rev-vdW-DF2": 0.0, "r²SCAN+rVV10": 0.0, "optB88-vdW": 0.0, "RPBE": 0.0}, {"member": "N2H4", "note": "In the model all sites are alike, and each fragment and top has the best place that was found, so on this face every site can act as the step's edge, and the terraces have no paths of their own. As the precursor lands, a ligand already lets go of much of its hold on the metal, so its binding includes that, and its first barriers aren't those of the whole molecule. Whether a search finds such a form is partly chance, and can make similar precursors' binding differ by over 2 eV. The precursor's carbon has no sink in the model's main runs, so any that stays shuts the face, and limits the growth by assumption. A lack of deposition by the precursor alone, or a window's upper end, is therefore no sign that it's stable. In the other limit, if its carbon can also become graphite with no barrier, which may be too easy, the precursor alone first goes on depositing at 50 °C in rev-vdW-DF2. Only bare C atoms and chains become graphite, so any other fragments can jam the face, and delay that by over 100 K. Growth counts as self-limited at 200 to 275 °C in rev-vdW-DF2; 325 to 350 °C in r²SCAN+rVV10; 100 to 125 and 175 to 250 °C in optB88-vdW, though it's unlimited at a lower temperature. Only thresholds tell the two apart, so it may still rise in step with the dose. ", "rev-vdW-DF2": 0.0, "r²SCAN+rVV10": 0.0, "optB88-vdW": 0.0}, {"member": "NH3", "note": "With shared crowding, 0 K. The precursor's own deposition leaves 0 K of rev-vdW-DF2's window if its carbon can also become graphite with no barrier. At 300 °C rev-vdW-DF2 favours solid C after Ir(CH2CHCH2)3, by 1.25 eV an atom. The model keeps such atoms on top, for another dose to remove, so a real film may be less pure, or that solid. In the model all sites are alike, and each fragment and top has the best place that was found, so on this face every site can act as the step's edge, and the terraces have no paths of their own. As the precursor lands, a ligand already lets go of much of its hold on the metal, so its binding includes that, and its first barriers aren't those of the whole molecule. Whether a search finds such a form is partly chance, and can make similar precursors' binding differ by over 2 eV. The precursor's carbon has no sink in the model's main runs, so any that stays shuts the face, and limits the growth by assumption. A lack of deposition by the precursor alone, or a window's upper end, is therefore no sign that it's stable. In the other limit, if its carbon can also become graphite with no barrier, which may be too easy, the precursor alone first goes on depositing at 50 °C in rev-vdW-DF2. Only bare C atoms and chains become graphite, so any other fragments can jam the face, and delay that by over 100 K. Growth counts as self-limited at 250 to 300 °C in rev-vdW-DF2; 350 °C in r²SCAN+rVV10; 100 and 250 to 300 °C in optB88-vdW, though it's unlimited at a lower temperature. Only thresholds tell the two apart, so it may still rise in step with the dose. ", "RPBE": 0.0}, {"member": "O2", "note": "With shared crowding, 0 K. The precursor's own deposition leaves 25 K of rev-vdW-DF2's window if its carbon can also become graphite with no barrier. At 300 °C rev-vdW-DF2 favours solid C after Ir(CH2CHCH2)3, by 1.21 eV an atom; and IrO2 after O2, by 0.42 eV an atom. The model keeps such atoms on top, for another dose to remove, so a real film may be less pure, or that solid. In the model all sites are alike, and each fragment and top has the best place that was found, so on this face every site can act as the step's edge, and the terraces have no paths of their own. As the precursor lands, a ligand already lets go of much of its hold on the metal, so its binding includes that, and its first barriers aren't those of the whole molecule. Whether a search finds such a form is partly chance, and can make similar precursors' binding differ by over 2 eV. The precursor's carbon has no sink in the model's main runs, so any that stays shuts the face, and limits the growth by assumption. A lack of deposition by the precursor alone, or a window's upper end, is therefore no sign that it's stable. In the other limit, if its carbon can also become graphite with no barrier, which may be too easy, the precursor alone first goes on depositing at 50 °C in rev-vdW-DF2. Only bare C atoms and chains become graphite, so any other fragments can jam the face, and delay that by over 100 K. IrO2 or IrO3 leaves as fast as its vapour pressure in the model allows at 325 to 650 °C in rev-vdW-DF2; 500 to 650 °C in r²SCAN+rVV10; 325 to 650 °C in optB88-vdW. That rate is an upper bound, and the pressure can be several powers of ten off, so any etching, onset or end of growth there is unsure. Growth counts as self-limited at 225 to 300 °C in rev-vdW-DF2; 250 and 325 °C in r²SCAN+rVV10; 250 and 300 °C in optB88-vdW, though it's unlimited at a lower temperature. Only thresholds tell the two apart, so it may still rise in step with the dose. At 250 °C in rev-vdW-DF2; 250 °C in r²SCAN+rVV10; 250 °C in optB88-vdW the cycles don't settle, but swing, and their mean is given. Such swings need the model's uniform layer, and may not be real. Up to 400 °C the film is etched as IrO3 in only some functionals (100 to 400 °C in RPBE), so that may be their error. At 100 °C that gas's vapour pressure is about 1e-16 Pa in rev-vdW-DF2, 1e-25 Pa in r²SCAN+rVV10, 1e-17 Pa in optB88-vdW and 1e3 Pa in RPBE. In rev-vdW-DF2 at 125 to 475 °C the cycles leave over 1.5 units of adsorbed oxide on each nm². It's crowded by its footprint, a rough rule on which the growth can depend strongly.", "rev-vdW-DF2": 50.0, "RPBE": 0.0}, {"member": "O2 and then H2", "note": "With shared crowding, 0 K. The precursor's own deposition leaves 0 K of rev-vdW-DF2's window if its carbon can also become graphite with no barrier. At 300 °C rev-vdW-DF2 favours solid C after Ir(CH2CHCH2)3, by 1.25 eV an atom; and IrO2 after O2, by 0.42 eV an atom. The model keeps such atoms on top, for another dose to remove, so a real film may be less pure, or that solid. In the model all sites are alike, and each fragment and top has the best place that was found, so on this face every site can act as the step's edge, and the terraces have no paths of their own. As the precursor lands, a ligand already lets go of much of its hold on the metal, so its binding includes that, and its first barriers aren't those of the whole molecule. Whether a search finds such a form is partly chance, and can make similar precursors' binding differ by over 2 eV. The precursor's carbon has no sink in the model's main runs, so any that stays shuts the face, and limits the growth by assumption. A lack of deposition by the precursor alone, or a window's upper end, is therefore no sign that it's stable. In the other limit, if its carbon can also become graphite with no barrier, which may be too easy, the precursor alone first goes on depositing at 50 °C in rev-vdW-DF2. Only bare C atoms and chains become graphite, so any other fragments can jam the face, and delay that by over 100 K. IrO2 or IrO3 leaves as fast as its vapour pressure in the model allows at 325 to 650 °C in rev-vdW-DF2; 500 to 650 °C in r²SCAN+rVV10; 325 to 650 °C in optB88-vdW. That rate is an upper bound, and the pressure can be several powers of ten off, so any etching, onset or end of growth there is unsure. Growth counts as self-limited at 300 °C in rev-vdW-DF2; 350 °C in r²SCAN+rVV10; 300 °C in optB88-vdW, though it's unlimited at a lower temperature. Only thresholds tell the two apart, so it may still rise in step with the dose. Up to 400 °C the film is etched as IrO3 in only some functionals (150 to 400 °C in RPBE), so that may be their error. At 150 °C that gas's vapour pressure is about 1e-13 Pa in rev-vdW-DF2, 1e-20 Pa in r²SCAN+rVV10, 1e-14 Pa in optB88-vdW and 1e4 Pa in RPBE.", "RPBE": 100.0}, {"member": "O3", "note": "With shared crowding, 0 K. The precursor's own deposition leaves 50 K of rev-vdW-DF2's window if its carbon can also become graphite with no barrier. At 275 °C rev-vdW-DF2 favours solid C after Ir(CH2CHCH2)3, by 1.13 eV an atom; and IrO2 after O3, by 1.11 eV an atom. The model keeps such atoms on top, for another dose to remove, so a real film may be less pure, or that solid. In the model all sites are alike, and each fragment and top has the best place that was found, so on this face every site can act as the step's edge, and the terraces have no paths of their own. As the precursor lands, a ligand already lets go of much of its hold on the metal, so its binding includes that, and its first barriers aren't those of the whole molecule. Whether a search finds such a form is partly chance, and can make similar precursors' binding differ by over 2 eV. The precursor's carbon has no sink in the model's main runs, so any that stays shuts the face, and limits the growth by assumption. A lack of deposition by the precursor alone, or a window's upper end, is therefore no sign that it's stable. In the other limit, if its carbon can also become graphite with no barrier, which may be too easy, the precursor alone first goes on depositing at 50 °C in rev-vdW-DF2. Only bare C atoms and chains become graphite, so any other fragments can jam the face, and delay that by over 100 K. IrO2 or IrO3 leaves as fast as its vapour pressure in the model allows at 325 and 400 to 650 °C in rev-vdW-DF2; 500 to 650 °C in r²SCAN+rVV10; 325 to 650 °C in optB88-vdW; 75 °C in RPBE. That rate is an upper bound, and the pressure can be several powers of ten off, so any etching, onset or end of growth there is unsure. Growth counts as self-limited at 325 °C in r²SCAN+rVV10; 300 °C in optB88-vdW, though it's unlimited at a lower temperature. Only thresholds tell the two apart, so it may still rise in step with the dose. At 250 °C in rev-vdW-DF2; 250 to 275 °C in r²SCAN+rVV10; 250 °C in optB88-vdW the cycles don't settle, but swing, and their mean is given. Such swings need the model's uniform layer, and may not be real. Up to 400 °C the film is etched as IrO3 in only some functionals (50 to 400 °C in RPBE), so that may be their error. At 50 °C that gas's vapour pressure is about 1e-21 Pa in rev-vdW-DF2, 1e-30 Pa in r²SCAN+rVV10, 1e-22 Pa in optB88-vdW and 1e2 Pa in RPBE. In rev-vdW-DF2 at 50 to 100 and 175 to 475 °C the cycles leave over 1.5 units of adsorbed oxide on each nm². It's crowded by its footprint, a rough rule on which the growth can depend strongly. Near or below the simulated amounts of O*, DFT's layers rebuild the face or react, so their saturation is unsure, and a real face may go on reacting.", "rev-vdW-DF2": 75.0, "r²SCAN+rVV10": 50.0, "optB88-vdW": 50.0, "RPBE": 0.0}, {"member": "O3 and then H2", "note": "With shared crowding, 0 K. The precursor's own deposition leaves 0 K of rev-vdW-DF2's window if its carbon can also become graphite with no barrier. At 300 °C rev-vdW-DF2 favours solid C after Ir(CH2CHCH2)3, by 1.25 eV an atom; and IrO2 after O3, by 1.06 eV an atom. The model keeps such atoms on top, for another dose to remove, so a real film may be less pure, or that solid. In the model all sites are alike, and each fragment and top has the best place that was found, so on this face every site can act as the step's edge, and the terraces have no paths of their own. As the precursor lands, a ligand already lets go of much of its hold on the metal, so its binding includes that, and its first barriers aren't those of the whole molecule. Whether a search finds such a form is partly chance, and can make similar precursors' binding differ by over 2 eV. The precursor's carbon has no sink in the model's main runs, so any that stays shuts the face, and limits the growth by assumption. A lack of deposition by the precursor alone, or a window's upper end, is therefore no sign that it's stable. In the other limit, if its carbon can also become graphite with no barrier, which may be too easy, the precursor alone first goes on depositing at 50 °C in rev-vdW-DF2. Only bare C atoms and chains become graphite, so any other fragments can jam the face, and delay that by over 100 K. IrO2 or IrO3 leaves as fast as its vapour pressure in the model allows at 325 and 400 to 650 °C in rev-vdW-DF2; 500 to 650 °C in r²SCAN+rVV10; 325 to 650 °C in optB88-vdW; 75 °C in RPBE. That rate is an upper bound, and the pressure can be several powers of ten off, so any etching, onset or end of growth there is unsure. Growth counts as self-limited at 300 °C in rev-vdW-DF2; 350 °C in r²SCAN+rVV10; 300 °C in optB88-vdW, though it's unlimited at a lower temperature. Only thresholds tell the two apart, so it may still rise in step with the dose. Up to 400 °C the film is etched as IrO3 in only some functionals (50 to 400 °C in RPBE), so that may be their error. At 50 °C that gas's vapour pressure is about 1e-21 Pa in rev-vdW-DF2, 1e-30 Pa in r²SCAN+rVV10, 1e-22 Pa in optB88-vdW and 1e2 Pa in RPBE.", "RPBE": 0.0}]}]}